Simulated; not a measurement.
{"material": "F-43m ZnSe(110) on P6₃/mmc InGaO₃(11-20)", "family": "junctions of semiconductors and insulators", "design": {"substrate": "InGaO3", "film": "ZnSe", "fit": 1}, "method": "One abrupt interface between two stoichiometric slabs in vacuum, at 0 K, with the film strained to the substrate. Indices are on the axes of each space group's standard setting. Each crystal was relaxed beforehand in r²SCAN+rVV10 in VASP. The learned potential PET-MAD ranked its faces and endings, and with D3 chose the arrangement, and but for magnetic metals and some other magnets set the film's thinning and inner displacements and each slab's far face, which DFT holds as they are. r²SCAN+rVV10 in our DFT code (PAW, 480 eV, dipole correction) relaxed up to 6 Å on each side of the interface, and the same atoms of each slab alone, for up to three pairs of endings. The values are those of the pair with the highest work of separation less the cost of its two cuts, which is the potential's less what the bare slabs gain in DFT. Band edges are those of the unstrained bulk crystals in HSE06, plus any spin–orbit shift from r²SCAN in VASP, lined up by the atoms' potentials in each slab's middle, and followed to the interface along any field there.", "check_against_measurements": {"summary": "The valence offsets were compared with published measurements on 103 pairs, whatever face was measured, and the conduction offsets on 40, many of them derived from measured gaps. They were 0.91 and 0.93 eV off (root mean square). Half of the valence offsets were within 0.38 eV, but 19 missed by over 1 eV, and the worst by 3.9 eV. Sorted afterwards, those with a face that is said to be made neutral by a partly filled plane, or with a warning of a field, did no better than predicting no change, and those with a gap of over 6 eV were about 1.2 eV off. The work and the dipole are unchecked. About a fifth of the library was added after this comparison: most of its magnets, ordered alloys and semimetals, every crystal of over 24 atoms, and those with Pr, Nd or a noble gas.", "properties": {"valence offset": {"bar": "missed, with a mean error in a change of 0.92 eV, against a bar of 0.35 and 1.76 for predicting no change", "least_change_taken_as_resolved": "0.95 eV"}, "conduction offset": {"bar": "missed, with a mean error in a change of 0.70 eV, against a bar of 0.35 and 1.42 for predicting no change", "least_change_taken_as_resolved": "0.95 eV"}}}, "known_limit": "Our DFT code often warns that a k-mesh, which is shifted off Γ, lacks the crystal's symmetry. For 107 bulk crystals with that warning, the HSE06 gaps were within 0.1 eV of VASP's. Its effect on the slabs is untested.", "warnings": ["Nothing tests how far the two crystals would react in time, or whether this interface could be grown. Other faces, endings or oxygen contents can give very different values."], "caution": "Some of these results are doubtful; see the notes after them.", "substrate": {"formula": "InGaO3", "space_group": "P6_3/mmc", "lattice_lengths_A": [3.322, 3.322, 12.027], "face": "(11-20)", "cells_in_the_ending": 1, "outer_planes_before_relaxing": "In₂Ga₂O₆, In₂Ga₂O₆ at 1.7 Å", "on_the_relaxed_bare_face": "each element's outermost atom lies at a depth of 0.0 Å for O, 0.2 Å for In and 0.3 Å for Ga", "hse06_gap_eV": 3.3, "r2scan_rvv10_gap_without_spin_orbit_coupling_eV": 2.19, "spin_orbit_coupling_included": true, "bare_ionisation_energy_eV": 7.21, "bare_electron_affinity_eV": 3.92}, "film": {"formula": "ZnSe", "space_group": "F-43m", "lattice_lengths_A": [5.645, 5.645, 5.645], "face": "(110)", "cells_in_the_ending": 1, "outer_planes_before_relaxing": "ZnSe, ZnSe at 2.0 Å", "on_the_relaxed_bare_face": "each element's outermost atom lies at a depth of 0.0 Å for Se and 0.6 Å for Zn", "note": "The lattice lengths are the unstrained crystal's, and the bare levels the strained film's.", "hse06_gap_eV": 2.34, "r2scan_rvv10_gap_without_spin_orbit_coupling_eV": 1.87, "spin_orbit_coupling_included": true, "bare_ionisation_energy_eV": 6.17, "bare_electron_affinity_eV": 3.82}, "fit": "3 cells of ZnSe(110) on 1 of InGaO₃(11-20), with [001] along [1-100], in 69.2 Å² and 170 atoms; the film is strained by +1.9% and +0.4% in the plane and −0.9% along its normal", "values": {"valence_offset_eV": 2.05, "conduction_offset_eV": 1.1, "work_of_separation_J_per_m2": 0.83, "shortest_distance_across_A": 1.93, "interface_dipole_eV": 1.0, "alignment": "staggered (type II), with the lower conduction edge in InGaO₃ and the higher valence edge in ZnSe"}, "standard_errors": {}, "definitions": {"valence_offset_eV": "The film's valence edge less the substrate's.", "conduction_offset_eV": "The film's conduction edge less the substrate's.", "work_of_separation_J_per_m2": "The energy to part the interface into two relaxed slabs, with the film still strained.", "shortest_distance_across_A": "The shortest distance between an atom of the substrate and one of the film.", "interface_dipole_eV": "How far joining raises the film's levels against the substrate's, from where a common vacuum level puts them."}, "search": ["the learned potential PET-MAD, with D3's dispersion, relaxed 32 placings, and has a work of separation of 0.84 J/m² for this one", "InGaO₃ ends, before relaxing and in one cell of its face, in In₂Ga₂O₆, In₂Ga₂O₆ at 1.7 Å", "ZnSe ends, before relaxing and in one cell of its face, in ZnSe, ZnSe at 2.0 Å"], "other_endings": [], "bonding": "shortest distance across 1.93 Å (Zn–O, the film's atom first); contacts within 1.17 times their covalent radii and 0.7 Å of both atoms' shortest: Zn–O 4.3 per nm² at 1.93–2.03 Å, Se–In 2.9 per nm² at 2.61–2.63 Å", "structure": {"cell_A": [[5.753, 0.0, 0.0], [0.0, 12.027, 0.0], [0.0, 0.0, 50.4]], "symbols": "In In Ga Ga O O O O O O In In Ga Ga O O O O O O In In Ga Ga O O O O O O In In Ga Ga O O O O O O In In Ga Ga O O O O O O In In Ga Ga O O O O O O In In Ga Ga O O O O O O In In Ga Ga O O O O O O In In Ga Ga O O O O O O In In Ga Ga O O O O O O In In Ga Ga O O O O O O Zn Se Zn Se Zn Se Zn Se Zn Se Zn Se Zn Se Zn Se Zn Se Zn Se Zn Se Zn Se Zn Se Zn Se Zn Se Zn Se Zn Se Zn Se Zn Se Zn Se Zn Se Zn Se Zn Se Zn Se Zn Se Zn Se Zn Se Zn Se Zn Se Zn Se", "substrate_atoms": 110, "positions_from_the_learned_potential_A": [[5.73, 11.67, 6.97], [0.03, 5.65, 6.97], [4.19, 2.96, 7.04], [1.57, 8.97, 7.04], [0.24, 3.33, 6.87], [5.51, 9.35, 6.87], [4.14, 1.07, 6.81], [1.91, 10.85, 6.77], [1.61, 7.08, 6.81], [3.85, 4.84, 6.76], [2.87, 0.06, 8.39], [2.88, 6.08, 8.39], [1.09, 2.98, 8.5], [4.67, 9.0, 8.5], [2.98, 2.9, 8.51], [2.77, 8.91, 8.51], [0.97, 1.01, 8.41], [4.65, 10.97, 8.67], [4.79, 7.02, 8.41], [1.11, 4.96, 8.67], [5.74, 0.05, 10.18], [0.01, 6.07, 10.18], [3.88, 3.02, 10.19], [1.87, 9.03, 10.19], [0.05, 2.94, 10.13], [5.7, 8.95, 10.13], [3.82, 1.06, 10.18], [1.88, 10.99, 10.13], [1.93, 7.07, 10.18], [3.88, 4.97, 10.13], [2.88, 0.0, 11.81], [2.88, 6.01, 11.81], [0.96, 3.01, 11.81], [4.79, 9.02, 11.81], [2.88, 3.01, 11.81], [2.88, 9.02, 11.81], [0.96, 1.05, 11.81], [4.79, 10.98, 11.81], [4.79, 7.07, 11.81], [0.96, 4.96, 11.81], [5.75, 0.0, 13.48], [5.75, 6.01, 13.48], [3.84, 3.01, 13.48], [1.92, 9.02, 13.48], [5.75, 3.01, 13.48], [5.75, 9.02, 13.48], [3.84, 1.05, 13.48], [1.92, 10.98, 13.48], [1.92, 7.07, 13.48], [3.84, 4.96, 13.48], [2.88, 0.0, 15.14], [2.88, 6.01, 15.14], [0.96, 3.01, 15.14], [4.79, 9.02, 15.14], [2.88, 3.01, 15.14], [2.88, 9.02, 15.14], [0.96, 1.05, 15.14], [4.79, 10.98, 15.14], [4.79, 7.07, 15.14], [0.96, 4.96, 15.14], [5.75, 0.0, 16.8], [5.75, 6.01, 16.8], [3.84, 3.01, 16.8], [1.92, 9.02, 16.8], [5.75, 3.01, 16.8], [5.75, 9.02, 16.8], [3.84, 1.05, 16.8], [1.92, 10.98, 16.8], [1.92, 7.07, 16.8], [3.84, 4.96, 16.8], [2.88, 0.0, 18.46], [2.88, 6.01, 18.46], [0.96, 3.01, 18.46], [4.79, 9.02, 18.46], [2.88, 3.01, 18.46], [2.88, 9.02, 18.46], [0.96, 1.05, 18.46], [4.79, 10.98, 18.46], [4.79, 7.07, 18.46], [0.96, 4.96, 18.46], [5.72, 0.01, 20.14], [0.02, 5.97, 20.15], [3.82, 3.01, 20.1], [1.88, 9.07, 20.03], [5.75, 2.99, 20.11], [5.74, 9.08, 20.1], [3.84, 1.03, 20.15], [1.89, 11.03, 20.19], [1.86, 7.11, 20.01], [3.84, 4.96, 20.16], [2.84, 0.06, 21.9], [2.94, 6.33, 21.69], [0.89, 3.0, 21.76], [4.76, 8.95, 21.7], [2.79, 2.82, 21.7], [2.86, 8.88, 21.64], [0.83, 1.01, 22.04], [4.69, 10.96, 21.79], [4.87, 7.03, 21.77], [1.27, 5.02, 21.73], [0.02, 11.63, 23.49], [0.86, 5.31, 23.79], [3.71, 2.92, 23.33], [1.8, 8.92, 23.21], [5.37, 3.62, 22.99], [5.68, 9.05, 23.33], [3.73, 1.07, 23.68], [1.99, 10.76, 23.47], [2.14, 7.13, 23.57], [2.62, 4.12, 24.26], [1.18, 6.66, 43.01], [2.31, 8.66, 43.64], [3.64, 4.65, 41.6], [5.07, 6.66, 41.51], [0.78, 6.66, 39.53], [2.21, 4.65, 39.57], [3.65, 4.64, 37.58], [5.07, 6.65, 37.58], [0.77, 6.65, 35.6], [2.2, 4.64, 35.6], [3.65, 4.64, 33.62], [5.07, 6.65, 33.62], [0.77, 6.65, 31.64], [2.2, 4.64, 31.64], [3.7, 4.68, 29.71], [5.07, 6.7, 29.66], [0.85, 6.73, 27.75], [2.15, 4.66, 27.86], [3.53, 4.39, 25.95], [5.16, 6.33, 25.72], [1.18, 10.67, 43.01], [2.31, 0.65, 43.64], [3.64, 8.66, 41.6], [5.07, 10.67, 41.51], [0.78, 10.66, 39.53], [2.21, 8.66, 39.57], [3.65, 8.65, 37.58], [5.07, 10.66, 37.58], [0.77, 10.66, 35.6], [2.2, 8.65, 35.6], [3.65, 8.65, 33.62], [5.07, 10.66, 33.62], [0.77, 10.66, 31.64], [2.2, 8.65, 31.64], [3.56, 8.67, 29.55], [5.08, 10.63, 29.65], [0.87, 10.61, 27.71], [2.28, 8.65, 27.46], [4.92, 8.55, 25.02], [4.97, 10.8, 25.85], [1.18, 2.65, 43.01], [2.31, 4.65, 43.64], [3.64, 0.65, 41.6], [5.07, 2.65, 41.51], [0.78, 2.65, 39.53], [2.21, 0.64, 39.57], [3.65, 0.64, 37.58], [5.07, 2.64, 37.58], [0.77, 2.64, 35.6], [2.2, 0.64, 35.6], [3.65, 0.64, 33.62], [5.07, 2.64, 33.62], [0.77, 2.64, 31.64], [2.2, 0.64, 31.64], [3.65, 0.6, 29.63], [5.02, 2.62, 29.77], [0.76, 2.64, 27.88], [2.18, 0.66, 27.65], [3.6, 0.84, 25.67], [5.2, 2.65, 25.92]], "relaxed_positions_A": [[5.73, 11.67, 6.97], [0.03, 5.65, 6.97], [4.19, 2.96, 7.04], [1.57, 8.97, 7.04], [0.24, 3.33, 6.87], [5.51, 9.35, 6.87], [4.14, 1.07, 6.81], [1.91, 10.85, 6.77], [1.61, 7.08, 6.81], [3.85, 4.84, 6.76], [2.87, 0.06, 8.39], [2.88, 6.08, 8.39], [1.09, 2.98, 8.5], [4.67, 9.0, 8.5], [2.98, 2.9, 8.51], [2.77, 8.91, 8.51], [0.97, 1.01, 8.41], [4.65, 10.97, 8.67], [4.79, 7.02, 8.41], [1.11, 4.96, 8.67], [5.74, 0.05, 10.18], [0.01, 6.07, 10.18], [3.88, 3.02, 10.19], [1.87, 9.03, 10.19], [0.05, 2.94, 10.13], [5.7, 8.95, 10.13], [3.82, 1.06, 10.18], [1.88, 10.99, 10.13], [1.93, 7.07, 10.18], [3.88, 4.97, 10.13], [2.88, 0.0, 11.81], [2.88, 6.01, 11.81], [0.96, 3.01, 11.81], [4.79, 9.02, 11.81], [2.88, 3.01, 11.81], [2.88, 9.02, 11.81], [0.96, 1.05, 11.81], [4.79, 10.98, 11.81], [4.79, 7.07, 11.81], [0.96, 4.96, 11.81], [5.75, 0.0, 13.48], [5.75, 6.01, 13.48], [3.84, 3.01, 13.48], [1.92, 9.02, 13.48], [5.75, 3.01, 13.48], [5.75, 9.02, 13.48], [3.84, 1.05, 13.48], [1.92, 10.98, 13.48], [1.92, 7.07, 13.48], [3.84, 4.96, 13.48], [2.88, 0.0, 15.14], [2.88, 6.01, 15.14], [0.96, 3.01, 15.14], [4.79, 9.02, 15.14], [2.88, 3.01, 15.14], [2.88, 9.02, 15.14], [0.96, 1.05, 15.14], [4.79, 10.98, 15.14], [4.79, 7.07, 15.14], [0.96, 4.96, 15.14], [5.75, 0.0, 16.8], [5.75, 6.01, 16.8], [3.84, 3.01, 16.8], [1.92, 9.02, 16.8], [5.75, 3.01, 16.8], [5.75, 9.02, 16.8], [3.84, 1.05, 16.8], [1.92, 10.98, 16.8], [1.92, 7.07, 16.8], [3.84, 4.96, 16.8], [2.88, 0.0, 18.46], [2.88, 6.01, 18.46], [0.96, 3.01, 18.46], [4.79, 9.02, 18.46], [2.88, 3.01, 18.46], [2.88, 9.02, 18.46], [0.96, 1.05, 18.46], [4.79, 10.98, 18.46], [4.79, 7.07, 18.46], [0.96, 4.96, 18.46], [5.72, 0.01, 20.15], [0.02, 5.96, 20.16], [3.82, 3.01, 20.11], [1.88, 9.07, 20.04], [5.75, 2.99, 20.1], [5.74, 9.08, 20.1], [3.83, 1.03, 20.14], [1.89, 11.03, 20.18], [1.86, 7.11, 20.01], [3.84, 4.96, 20.15], [2.83, 0.06, 21.9], [2.94, 6.31, 21.7], [0.89, 3.0, 21.76], [4.76, 8.95, 21.7], [2.78, 2.82, 21.69], [2.86, 8.88, 21.64], [0.82, 1.02, 22.03], [4.69, 10.96, 21.79], [4.86, 7.03, 21.76], [1.27, 5.02, 21.73], [0.0, 11.65, 23.49], [0.84, 5.31, 23.79], [3.69, 2.93, 23.33], [1.79, 8.92, 23.21], [5.36, 3.62, 22.98], [5.67, 9.05, 23.33], [3.72, 1.07, 23.66], [1.97, 10.76, 23.44], [2.13, 7.13, 23.56], [2.6, 4.13, 24.24], [1.19, 6.66, 43.02], [2.31, 8.67, 43.64], [3.64, 4.66, 41.6], [5.07, 6.66, 41.51], [0.78, 6.66, 39.53], [2.21, 4.66, 39.57], [3.65, 4.65, 37.58], [5.08, 6.65, 37.58], [0.78, 6.65, 35.6], [2.2, 4.65, 35.6], [3.65, 4.65, 33.62], [5.08, 6.65, 33.62], [0.78, 6.65, 31.64], [2.2, 4.65, 31.64], [3.71, 4.68, 29.72], [5.07, 6.7, 29.66], [0.86, 6.73, 27.76], [2.15, 4.65, 27.85], [3.52, 4.38, 25.94], [5.15, 6.33, 25.71], [1.19, 10.67, 43.02], [2.31, 0.65, 43.64], [3.64, 8.67, 41.6], [5.07, 10.67, 41.51], [0.78, 10.67, 39.53], [2.21, 8.66, 39.57], [3.65, 8.66, 37.58], [5.08, 10.66, 37.58], [0.78, 10.66, 35.6], [2.2, 8.66, 35.6], [3.65, 8.66, 33.62], [5.08, 10.66, 33.62], [0.78, 10.66, 31.64], [2.2, 8.66, 31.64], [3.55, 8.67, 29.56], [5.08, 10.64, 29.65], [0.89, 10.6, 27.74], [2.28, 8.65, 27.46], [4.88, 8.56, 25.02], [4.98, 10.8, 25.85], [1.19, 2.66, 43.02], [2.31, 4.66, 43.64], [3.64, 0.65, 41.6], [5.07, 2.65, 41.51], [0.78, 2.65, 39.53], [2.21, 0.65, 39.57], [3.65, 0.64, 37.58], [5.08, 2.65, 37.58], [0.78, 2.65, 35.6], [2.2, 0.64, 35.6], [3.65, 0.64, 33.62], [5.08, 2.65, 33.62], [0.78, 2.65, 31.64], [2.2, 0.64, 31.64], [3.65, 0.6, 29.64], [5.02, 2.63, 29.77], [0.75, 2.64, 27.89], [2.18, 0.66, 27.65], [3.6, 0.85, 25.68], [5.22, 2.65, 25.89]], "largest_force_eV_per_A": 0.037}, "notes_on_the_results": {"warnings": ["The joined cell has rearranged, moving an atom of O in InGaO₃ by 1.7 Å and an atom of Zn in ZnSe by 1.4 Å, and another search could end elsewhere."]}, "run_times": ["structure search with the learned potential PET-MAD and D3 (170 atoms): 511 s on 16 vCPUs (AMD EPYC).", "r²SCAN+rVV10 potentials and edges of a bulk crystal in our DFT code, 2 runs (2 to 10 atoms): 5 to 6 s each on 16 vCPUs (AMD EPYC, Intel Xeon).", "HSE06 band edges of a bulk crystal in our DFT code, 2 runs (2 to 10 atoms): 6 to 8 s each on 16 vCPUs (AMD EPYC).", "r²SCAN+rVV10 relaxation of a slab in our DFT code, 3 runs (60 to 170 atoms): 27 to 671 s each on 16 vCPUs (AMD EPYC).", "r²SCAN+rVV10 single point of a slab in our DFT code, 3 runs (60 to 170 atoms): 35 to 227 s each on 16 vCPUs (AMD EPYC)."]}